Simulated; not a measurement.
{"formula": "LiLuF4", "space_group": "I4_1/a", "property": "the elastic constants, and the bulk, shear and Young's moduli", "method": {"name": "small strains, starting from the crystal as relaxed in optB86b-vdW", "program": "VASP 6.6.1", "run_in": "optB86b-vdW", "as_run": ["VASP strained the relaxed crystal, in optB86b-vdW."], "in_general": "The cell is strained slightly along each independent direction, its atoms are relaxed, and the elastic constants are read from the stresses, in the ground state's own method and magnetic order. The moduli are Hill's means for a dense polycrystal at 0 K. They say how a perfect crystal gives at first, and nothing of when it yields or breaks. Our DFT code, VASP or ABINIT gives the forces and stresses, and our own scripts fit the constants to them. Outside our DFT code they also relax the atoms, and they correct VASP's stress for its cutoff."}, "notes": ["VASP strained the relaxed crystal, in optB86b-vdW."], "values": {"bulk_modulus_in_GPa": 89, "shear_modulus_in_GPa": 34, "Young's_modulus_in_GPa": 91}, "structure": {"origin_choice": 2, "cell": {"a": 5.141, "c": 10.574}, "sites": [["Li", "4a", 0, 0.25, 0.125], ["Lu", "4b", 0, 0.25, 0.625], ["F", "16f", 0.1672, 0.0325, 0.7939]], "relaxed_in": "optB86b-vdW", "starting_structure": "a guess, made by putting other elements into another crystal's structure, and relaxing or resizing it with learned potentials"}, "notes_on_the_results": {"notes": ["Elastic constants in GPa (atoms relaxed under strains of about 1%, x along a and y in the plane of a and b): C₁₁ = 133, C₁₂ = 55.4, C₁₃ = 64.4, C₃₃ = 172, C₄₄ = 40.1, C₆₆ = 21.5, C₁₆ = 12.3.", "A polycrystal, by Hill's mean: bulk modulus 88.6 GPa, shear modulus 34.2 GPa, Young's modulus 90.8 GPa, Poisson's ratio 0.33."]}, "run_times": {"this_calculation": ["The learned potential PET-OMat, finite-difference Hessian to precondition DFT's relaxation, 5 runs (12 atoms): 8 to 11 s each on 4 vCPUs (Intel Xeon), summing to 46 s.", "VASP, optB86b-vdW relaxation in a fixed cell for the elastic constants, 5 runs (12 atoms, 128 k-points): from 1.8 min (2 steps) to 9.6 min (4 steps) on 16 vCPUs, summing to 23 min.", "Together these used 6.2 vCPU-hours."]}}